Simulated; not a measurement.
{"formula": "K2Pd(SO4)2", "space_group": "P-1", "property": "Bader charges", "method": {"name": "r²SCAN, with Bader's analysis of the density", "program": "our DFT code", "known_error": "In our tests on over 100 crystals, our DFT code's and VASP's mean charges of an element differed by 0.01 e in the median, and by about 0.3 e at most, in perchlorates, where our DFT code's match a calculation with all the electrons."}, "notes": ["Sites are numbered by element in the order of the structure's list, and are given only where an element's atoms differ by 0.05 e or more.", "A Bader charge is not an oxidation state: in a salt it's usually smaller, and in an alloy it also counts how the atoms share the space.", "Our own script averages the atoms' charges, and gives any maximum of the density on a bond between two like atoms of a non-metal or metalloid to those atoms.", "The remaining notes are on the crystal's structure and ground state.", "In our tests on compounds of Rh, Ir, Pd, Pt or Au with oxygen or a halogen, the gap in r²SCAN was typically 30 to 50% narrower than HSE06's, which may itself be too wide."], "structure": {"cell": {"a": 4.935, "b": 6.888, "c": 7.079, "alpha": 75.77, "beta": 83.42, "gamma": 68.19}, "sites": [["K", "2i", 0.3459, 0.3226, 0.2968], ["Pd", "1a", 0, 0, 0], ["S", "2i", 0.3942, 0.2599, 0.7961], ["O", "2i", 0.2124, 0.2058, 0.9745], ["O", "2i", 0.2461, 0.4787, 0.6887], ["O", "2i", 0.336, 0.7371, 0.122], ["O", "2i", 0.4669, 0.1025, 0.677]], "relaxed_in": "r²SCAN", "starting_structure": "a guess, made by putting other elements into another crystal's structure, and relaxing or resizing it with learned potentials"}, "values": {"mean_charges_e": {"K": 0.9, "Pd": 1.01, "S": 4.04, "O": -1.36}, "charges_of_unlike_sites_e": {"O1": -1.3, "O2": -1.42, "O3": -1.3, "O4": -1.43}, "mean_basin_volumes_Å3": {"K": 20.2, "Pd": 20.2, "S": 3.6, "O": 16.5}}, "ground_state": {"method": "r²SCAN", "program": "our DFT code", "energy_above_hull_meV_per_atom": 0, "magnetic_order": "none"}, "notes_on_the_results": {"notes": ["The basins leave out 7% of the cell, where the density is under 0.001 electrons per bohr³."]}, "run_times": {"this_property": ["Our DFT code, r²SCAN single point with Bader charges (13 atoms, 210 k-points): 8 s on 16 vCPUs (AMD EPYC)."]}}